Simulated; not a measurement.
{"series": "The size of Hg on a site of Ga in crystals with a gap, at the charge -1", "what_changes": "the host", "about": "These values are gathered from the members' own records, and the series may have further members that aren't given here. A pair of members is compared in the methods that have both. The methods disagree on it if two put it in opposite orders, each by more than any stated margin, and it's otherwise too close to tell if one is within that margin. Signs are counted likewise. A percentage is null where the mean size is within the margin. Agreement between methods doesn't show that they're right.", "quantities": [{"quantity": "the relaxation volume with the Fermi level tied to the valence band's edge, in Å³", "methods_and_checks": ["Plane-wave PAW DFT, from supercells' stresses, with each method on its own lattice. Against measurements, and as a share of their mean size, HSE06 missed the volumes of 12 dopants in Si, Ge, GaAs and diamond by 20% on average, the pressure shifts of 16 levels in Si, Ge, GaAs and InP by 19%, and the traceless dipoles of 6 defects in Si and diamond by 26%, with every clear sign right. Most of those levels' shifts are largely the band's own. No other host was checked, and so no oxide or nitride."], "members": [{"member": "In0.5Ga0.5As ordered in (001) planes", "HSE06": 10.3, "DD-r²SCAN": 10.3, "r²SCAN": 10.3}, {"member": "crystalline InGaZnO4 with Ga and Zn ordered", "HSE06": 12.8, "DD-r²SCAN": 12.4, "r²SCAN": 12.2}, {"member": "wurtzite GaN", "HSE06": 10.0, "DD-r²SCAN": 9.9, "r²SCAN": 10.0}, {"member": "zinc-blende GaAs", "HSE06": 9.6, "DD-r²SCAN": 9.6, "r²SCAN": 9.7}, {"member": "zinc-blende GaP", "HSE06": 8.2, "DD-r²SCAN": 8.3, "r²SCAN": 8.3}, {"member": "β-Ga2O3", "HSE06": 13.9, "DD-r²SCAN": 13.5, "r²SCAN": 13.9}], "agreement": {"margin": 0.7, "all methods": {"on_each_member's_sign": {"agree": 6, "disagree": 0}, "on_each_pair's_order": {"agree": 12, "disagree": 0, "too_close_to_tell": 3}}, "DD-r²SCAN against HSE06": {"on_each_member's_sign": {"agree": 6, "disagree": 0}, "on_each_pair's_order": {"agree": 12, "disagree": 0, "too_close_to_tell": 3}, "mean_difference": -0.133, "mean_absolute_difference_as_percent_of_the_mean_size": 1.5, "mean_absolute_difference_in_changes_between_members_as_percent_of_their_mean_size": 9.9}, "r²SCAN against HSE06": {"on_each_member's_sign": {"agree": 6, "disagree": 0}, "on_each_pair's_order": {"agree": 12, "disagree": 0, "too_close_to_tell": 3}, "mean_difference": -0.0667, "mean_absolute_difference_as_percent_of_the_mean_size": 1.2, "mean_absolute_difference_in_changes_between_members_as_percent_of_their_mean_size": 9.9}}}]}